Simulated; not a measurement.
{"formula": "Ti4AuSi4", "space_group": "C2/m", "property": "orbital make-up of the electronic states", "method": {"name": "r²SCAN, with Löwdin's projections of the states", "program": "our DFT code", "known_error": "In our tests on 61 crystals, our DFT code and VASP agreed within 0.05 eV on a centre and 1 point on a share nine times in ten, but another choice of orbitals often changes a share by 10 to 60% of itself, and typically moves a centre by 0.1 eV, or by 0.3 for an early metal's d and 0.7 for a metal's p."}, "notes": ["Our DFT code projects the states on free atoms' orbitals, made orthogonal by Löwdin's method, and our own script averages over energy, so counts and shares are approximate.", "A shell's centre is the mean energy of the middle 80% of its filled states, over all its element's atoms, and its marks are the means around their 10% and 90% points. Its count includes its share of the bonds, so a formally empty shell has one too.", "Energies are from the Fermi level, and states are counted down to −12 eV, or −17 for Ti 3d and Si 3p. A shell may have gaps between its marks, so its centre is a mean and needn't be a level. Weight in a distant band can pull a mark far out, and the centre too.", "Densities of states are of both spins, and are converged to about 5%, except beside narrow peaks and in dips. Those at the Fermi level are averaged over about 0.1 eV, so beside a steep edge they take in its tail.", "The rest of the states lies in shells that aren't named, such as most elements' outer s, or in no orbital, as between the atoms. Most metals' empty p shells aren't projected on, so their neighbours' counts and shares take in part of that weight.", "These states are calculated without spin–orbit coupling, which would split Au 5d."], "structure": {"cell": {"a": 9.318, "b": 3.703, "c": 8.524, "beta": 111.33}, "sites": [["Ti", "4i", 0.1004, 0, 0.3832], ["Ti", "4i", 0.2444, 0, 0.8345], ["Au", "2a", 0, 0, 0], ["Si", "4i", 0.3757, 0, 0.3911], ["Si", "4i", 0.4558, 0, 0.1626]], "relaxed_in": "r²SCAN", "starting_structure": "a guess, made by putting other elements into a known structure and scaling its cell"}, "values": {"filled_shells": {"Ti 3d": {"electrons_per_atom": 3.1, "centre_eV": -1.79, "lower_mark_eV": -5.5, "upper_mark_eV": -0.3}, "Au 5d": {"electrons_per_atom": 9.5, "centre_eV": -6.25, "lower_mark_eV": -7.9, "upper_mark_eV": -4.0}, "Si 3p": {"electrons_per_atom": 3.1, "centre_eV": -4.02, "lower_mark_eV": -8.2, "upper_mark_eV": -1.5}}, "states_at_the_fermi_level_per_eV_per_atom": 0.47, "mean_states_per_eV_per_atom_in_ranges_from_the_fermi_level": {"−1.5 to 0 eV": 0.63, "−0.3 to 0 eV": 0.57, "0 to 0.3 eV": 0.38, "0 to 1.5 eV": 0.64}, "shares_at_the_fermi_level_percent": {"Ti 3d": 82, "Si 3p": 8, "Au 5d": 3, "the rest": 7}, "states_at_the_fermi_level_per_eV_per_atom_of_its_element": {"Ti 3d": 0.87, "Au 5d": 0.12, "Si 3p": 0.089}}, "ground_state": {"method": "r²SCAN", "program": "our DFT code", "energy_above_hull_meV_per_atom": 47, "magnetic_order": "none"}, "notes_on_the_results": {"notes": ["Within 1.5 eV of the Fermi level the density of states, per eV and atom and averaged over about 0.1 eV, is highest (1.18) at the upper end of that range. Within 1.5 eV of the Fermi level it is lowest (0.29) at +0.30 eV."]}, "run_times": {"this_property": ["Our DFT code, r²SCAN single point with density of states (9 atoms, 11×11×11 k-mesh, 20×20×20 k-mesh for the density of states): 73 s on 16 vCPUs (AMD EPYC)."]}}